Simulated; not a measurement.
{"material": "P3₁21 Te(10-10) on Pnnm RuAs₂(101)", "family": "junctions of semiconductors and insulators", "design": {"substrate": "RuAs2", "film": "Te", "fit": 1}, "method": "One abrupt interface between two stoichiometric slabs in vacuum, at 0 K, with the film strained to the substrate. Indices are on the axes of each space group's standard setting. Each crystal was relaxed beforehand in r²SCAN+rVV10 in VASP. The learned potential PET-MAD ranked its faces and endings, and with D3 chose the arrangement, and but for magnetic metals and some other magnets set the film's thinning and inner displacements and each slab's far face, which DFT holds as they are. r²SCAN+rVV10 in our DFT code (PAW, 480 eV, dipole correction) relaxed up to 6 Å on each side of the interface, and the same atoms of each slab alone, for up to three pairs of endings. The values are those of the pair with the highest work of separation less the cost of its two cuts, which is the potential's less what the bare slabs gain in DFT. Band edges are those of the unstrained bulk crystals in HSE06, plus any spin–orbit shift from r²SCAN in VASP, lined up by the atoms' potentials in each slab's middle, and followed to the interface along any field there.", "check_against_measurements": {"summary": "The valence offsets were compared with published measurements on 103 pairs, whatever face was measured, and the conduction offsets on 40, many of them derived from measured gaps. They were 0.91 and 0.93 eV off (root mean square). Half of the valence offsets were within 0.38 eV, but 19 missed by over 1 eV, and the worst by 3.9 eV. Sorted afterwards, those with a face that is said to be made neutral by a partly filled plane, or with a warning of a field, did no better than predicting no change, and those with a gap of over 6 eV were about 1.2 eV off. The work and the dipole are unchecked. About a fifth of the library was added after this comparison: most of its magnets, ordered alloys and semimetals, every crystal of over 24 atoms, and those with Pr, Nd or a noble gas.", "properties": {"valence offset": {"bar": "missed, with a mean error in a change of 0.92 eV, against a bar of 0.35 and 1.76 for predicting no change", "least_change_taken_as_resolved": "0.95 eV"}, "conduction offset": {"bar": "missed, with a mean error in a change of 0.70 eV, against a bar of 0.35 and 1.42 for predicting no change", "least_change_taken_as_resolved": "0.95 eV"}}}, "warnings": ["Nothing tests how far the two crystals would react in time, or whether this interface could be grown. Other faces, endings or oxygen contents can give very different values."], "caution": "Some of these results are doubtful; see the notes after them.", "substrate": {"formula": "RuAs2", "space_group": "Pnnm", "lattice_lengths_A": [5.427, 6.193, 2.992], "face": "(101)", "cells_in_the_ending": 1, "outer_planes_before_relaxing": "As₂, Ru₂ at 0.4 Å, As₂ at 0.9 Å, As₂ at 2.6 Å", "on_the_relaxed_bare_face": "each element's outermost atom lies at a depth of 0.0 Å for As and 0.4 Å for Ru", "hse06_gap_eV": 1.0, "r2scan_rvv10_gap_without_spin_orbit_coupling_eV": 0.62, "spin_orbit_coupling_included": true, "bare_ionisation_energy_eV": 5.32, "bare_electron_affinity_eV": 4.32}, "film": {"formula": "Te", "space_group": "P3_121", "lattice_lengths_A": [4.467, 4.467, 5.95], "face": "(10-10)", "cells_in_the_ending": 1, "outer_planes_before_relaxing": "Te, Te at 1.0 Å, Te at 2.1 Å", "note": "The lattice lengths are the unstrained crystal's, and the bare levels the strained film's.", "hse06_gap_eV": 0.41, "r2scan_rvv10_gap_without_spin_orbit_coupling_eV": 0.34, "spin_orbit_coupling_included": true, "bare_ionisation_energy_eV": 4.76, "bare_electron_affinity_eV": 4.35}, "fit": "4 cells of Te(10-10) on 3 of RuAs₂(101), with [0001] along [010], in 115.1 Å² and 234 atoms; the film is strained by +4.1% and +4.1% in the plane and −4.5% along its normal", "values": {"valence_offset_eV": 0.3, "conduction_offset_eV": -0.29, "work_of_separation_J_per_m2": 1.65, "shortest_distance_across_A": 2.63, "interface_dipole_eV": -0.25, "alignment": "straddling (type I), with the lower conduction edge in Te and the higher valence edge in Te"}, "standard_errors": {}, "definitions": {"valence_offset_eV": "The film's valence edge less the substrate's.", "conduction_offset_eV": "The film's conduction edge less the substrate's.", "work_of_separation_J_per_m2": "The energy to part the interface into two relaxed slabs, with the film still strained.", "shortest_distance_across_A": "The shortest distance between an atom of the substrate and one of the film.", "interface_dipole_eV": "How far joining raises the film's levels against the substrate's, from where a common vacuum level puts them."}, "search": ["the learned potential PET-MAD, with D3's dispersion, relaxed 32 placings, and has a work of separation of 1.73 J/m² for this one", "RuAs₂ ends, before relaxing and in one cell of its face, in As₂, Ru₂ at 0.4 Å, As₂ at 0.9 Å, As₂ at 2.6 Å", "Te ends, before relaxing and in one cell of its face, in Te, Te at 1.0 Å, Te at 2.1 Å", "Te is chiral, and the search may have laid it in either hand"], "other_endings": [], "bonding": "shortest distance across 2.63 Å (Te–Ru, the film's atom first); contacts within 1.17 times their covalent radii and 0.7 Å of both atoms' shortest: Te–Ru 5.2 per nm² at 2.63–2.66 Å, Te–As 5.2 per nm² at 2.72–2.77 Å", "structure": {"cell_A": [[6.193, 0.0, 0.0], [0.0, 18.592, 0.0], [0.0, 0.0, 57.6]], "symbols": "As As Ru Ru As As As As Ru Ru As As As As Ru Ru As As As As Ru Ru As As As As Ru Ru As As As As Ru Ru As As As As Ru Ru As As As As Ru Ru As As As As Ru Ru As As As As Ru Ru As As As As Ru Ru As As As As Ru Ru As As As As Ru Ru As As As As Ru Ru As As As As Ru Ru As As As As Ru Ru As As As As Ru Ru As As As As Ru Ru As As As As Ru Ru As As As As Ru Ru As As As As Ru Ru As As As As Ru Ru As As As As Ru Ru As As As As Ru Ru As As As As Ru Ru As As As As Ru Ru As As As As Ru Ru As As Te Te Te Te Te Te Te Te Te Te Te Te Te Te Te Te Te Te Te Te Te Te Te Te Te Te Te Te Te Te Te Te Te Te Te Te Te Te Te Te Te Te Te Te Te Te Te Te Te Te Te Te Te Te Te Te Te Te Te Te Te Te Te Te Te Te Te Te Te Te Te Te", "substrate_atoms": 162, "positions_from_the_learned_potential_A": [[2.25, 4.58, 6.82], [0.85, 1.48, 6.83], [0.07, 5.45, 7.3], [3.03, 2.35, 7.3], [3.94, 6.29, 7.41], [5.35, 3.19, 7.41], [2.27, 3.12, 9.39], [0.83, 0.02, 9.39], [6.18, 3.92, 9.82], [3.11, 0.82, 9.82], [3.94, 4.77, 10.22], [5.35, 1.67, 10.22], [2.27, 1.66, 11.97], [0.83, 4.76, 11.97], [0.0, 2.47, 12.42], [3.1, 5.57, 12.42], [3.92, 3.28, 12.86], [5.37, 0.18, 12.86], [2.27, 0.21, 14.59], [0.83, 3.31, 14.59], [0.0, 1.02, 15.04], [3.1, 4.12, 15.04], [3.92, 1.83, 15.48], [5.37, 4.93, 15.48], [2.27, 4.97, 17.21], [0.83, 1.87, 17.21], [0.0, 5.78, 17.66], [3.1, 2.68, 17.66], [3.92, 0.39, 18.1], [5.37, 3.49, 18.1], [2.27, 3.52, 19.83], [0.83, 0.42, 19.83], [0.0, 4.33, 20.28], [3.1, 1.23, 20.28], [3.92, 5.14, 20.72], [5.37, 2.04, 20.72], [2.27, 2.08, 22.45], [0.83, 5.18, 22.45], [0.0, 2.89, 22.9], [3.1, 5.99, 22.9], [3.92, 3.7, 23.34], [5.37, 0.6, 23.34], [2.27, 0.63, 25.07], [0.83, 3.72, 25.07], [0.01, 1.45, 25.52], [3.09, 4.54, 25.52], [3.93, 2.26, 25.96], [5.37, 5.36, 25.95], [2.22, 5.32, 27.71], [0.88, 2.22, 27.71], [6.16, 0.0, 28.09], [3.14, 3.1, 28.1], [3.86, 0.77, 28.54], [5.44, 3.87, 28.53], [2.25, 10.78, 6.82], [0.85, 7.68, 6.83], [0.07, 11.64, 7.3], [3.03, 8.54, 7.3], [3.94, 12.49, 7.41], [5.35, 9.39, 7.41], [2.27, 9.32, 9.39], [0.83, 6.22, 9.39], [6.18, 10.12, 9.82], [3.11, 7.02, 9.82], [3.94, 10.96, 10.22], [5.35, 7.86, 10.22], [2.27, 7.85, 11.97], [0.83, 10.95, 11.97], [0.0, 8.66, 12.42], [3.1, 11.76, 12.42], [3.92, 9.48, 12.86], [5.37, 6.38, 12.86], [2.27, 6.41, 14.59], [0.83, 9.51, 14.59], [0.0, 7.22, 15.04], [3.1, 10.32, 15.04], [3.92, 8.03, 15.48], [5.37, 11.13, 15.48], [2.27, 11.16, 17.21], [0.83, 8.07, 17.21], [0.0, 11.97, 17.66], [3.1, 8.88, 17.66], [3.92, 6.59, 18.1], [5.37, 9.69, 18.1], [2.27, 9.72, 19.83], [0.83, 6.62, 19.83], [0.0, 10.53, 20.28], [3.1, 7.43, 20.28], [3.92, 11.34, 20.72], [5.37, 8.24, 20.72], [2.27, 8.28, 22.45], [0.83, 11.37, 22.45], [0.0, 9.09, 22.9], [3.1, 12.18, 22.9], [3.92, 9.9, 23.34], [5.37, 6.8, 23.34], [2.27, 6.82, 25.07], [0.83, 9.92, 25.07], [0.01, 7.64, 25.51], [3.09, 10.75, 25.52], [3.93, 8.46, 25.95], [5.36, 11.56, 25.96], [2.21, 11.52, 27.71], [0.88, 8.41, 27.71], [6.16, 6.2, 28.09], [3.13, 9.3, 28.09], [3.87, 6.98, 28.53], [5.44, 10.07, 28.53], [2.25, 16.98, 6.82], [0.85, 13.88, 6.83], [0.07, 17.84, 7.3], [3.03, 14.74, 7.3], [3.94, 0.09, 7.41], [5.35, 15.59, 7.41], [2.27, 15.52, 9.39], [0.83, 12.41, 9.39], [6.18, 16.32, 9.82], [3.11, 13.22, 9.82], [3.94, 17.16, 10.22], [5.35, 14.06, 10.22], [2.27, 14.05, 11.97], [0.83, 17.15, 11.97], [0.0, 14.86, 12.42], [3.1, 17.96, 12.42], [3.92, 15.67, 12.86], [5.37, 12.57, 12.86], [2.27, 12.61, 14.59], [0.83, 15.71, 14.59], [0.0, 13.42, 15.04], [3.1, 16.52, 15.04], [3.92, 14.23, 15.48], [5.37, 17.33, 15.48], [2.27, 17.36, 17.21], [0.83, 14.26, 17.21], [0.0, 18.17, 17.66], [3.1, 15.07, 17.66], [3.92, 12.78, 18.1], [5.37, 15.88, 18.1], [2.27, 15.92, 19.83], [0.83, 12.82, 19.83], [0.0, 16.73, 20.28], [3.1, 13.63, 20.28], [3.92, 17.54, 20.72], [5.37, 14.44, 20.72], [2.27, 14.47, 22.45], [0.83, 17.57, 22.45], [0.0, 15.28, 22.9], [3.1, 18.38, 22.9], [3.92, 16.09, 23.34], [5.37, 12.99, 23.34], [2.27, 13.02, 25.07], [0.83, 16.12, 25.07], [0.01, 13.84, 25.51], [3.09, 16.94, 25.51], [3.93, 14.66, 25.95], [5.37, 17.76, 25.95], [2.22, 17.71, 27.71], [0.87, 14.61, 27.71], [6.15, 12.4, 28.1], [3.13, 15.5, 28.09], [3.85, 13.18, 28.53], [5.42, 16.27, 28.5], [3.54, 11.1, 50.78], [5.61, 9.47, 49.93], [1.45, 11.2, 48.86], [3.45, 8.88, 47.11], [5.48, 11.78, 46.16], [1.36, 8.86, 45.17], [3.43, 11.18, 43.45], [5.48, 9.45, 42.47], [1.36, 11.18, 41.48], [3.43, 8.86, 39.76], [5.48, 11.78, 38.77], [1.36, 8.86, 37.78], [3.43, 11.18, 36.06], [5.48, 9.45, 35.08], [1.35, 11.09, 34.13], [3.23, 6.5, 31.12], [6.08, 9.6, 31.12], [2.91, 9.6, 30.72], [3.54, 15.75, 50.78], [5.61, 14.11, 49.93], [1.45, 15.85, 48.86], [3.45, 13.53, 47.11], [5.48, 16.43, 46.16], [1.36, 13.51, 45.17], [3.43, 15.83, 43.45], [5.48, 14.1, 42.47], [1.36, 15.83, 41.48], [3.43, 13.5, 39.76], [5.48, 16.43, 38.77], [1.36, 13.51, 37.78], [3.43, 15.83, 36.06], [5.48, 14.1, 35.08], [1.34, 15.73, 34.14], [3.19, 12.69, 31.15], [6.07, 15.79, 31.1], [0.17, 12.69, 30.73], [3.54, 1.81, 50.78], [5.61, 0.17, 49.93], [1.45, 1.9, 48.86], [3.45, 18.18, 47.11], [5.48, 2.48, 46.16], [1.36, 18.15, 45.17], [3.43, 1.88, 43.45], [5.48, 0.16, 42.47], [1.36, 1.89, 41.48], [3.43, 18.15, 39.76], [5.48, 2.48, 38.77], [1.36, 18.15, 37.78], [3.43, 1.88, 36.06], [5.48, 0.16, 35.08], [1.32, 1.82, 34.15], [3.22, 0.31, 31.14], [0.2, 0.28, 30.72], [2.91, 15.77, 30.71], [3.54, 6.46, 50.78], [5.61, 4.82, 49.93], [1.45, 6.55, 48.86], [3.45, 4.24, 47.11], [5.48, 7.13, 46.16], [1.36, 4.21, 45.17], [3.43, 6.53, 43.45], [5.48, 4.81, 42.47], [1.36, 6.53, 41.48], [3.43, 4.21, 39.76], [5.48, 7.13, 38.77], [1.36, 4.21, 37.78], [3.43, 6.53, 36.06], [5.48, 4.81, 35.08], [1.34, 6.43, 34.13], [6.09, 3.4, 31.13], [0.2, 6.47, 30.71], [2.93, 3.39, 30.75]], "relaxed_positions_A": [[2.25, 4.58, 6.82], [0.85, 1.48, 6.83], [0.07, 5.45, 7.3], [3.03, 2.35, 7.3], [3.94, 6.29, 7.41], [5.35, 3.19, 7.41], [2.27, 3.12, 9.39], [0.83, 0.02, 9.39], [6.18, 3.92, 9.82], [3.11, 0.82, 9.82], [3.94, 4.77, 10.22], [5.35, 1.67, 10.22], [2.27, 1.66, 11.97], [0.83, 4.76, 11.97], [0.0, 2.47, 12.42], [3.1, 5.57, 12.42], [3.92, 3.28, 12.86], [5.37, 0.18, 12.86], [2.27, 0.21, 14.59], [0.83, 3.31, 14.59], [0.0, 1.02, 15.04], [3.1, 4.12, 15.04], [3.92, 1.83, 15.48], [5.37, 4.93, 15.48], [2.27, 4.97, 17.21], [0.83, 1.87, 17.21], [0.0, 5.78, 17.66], [3.1, 2.68, 17.66], [3.92, 0.39, 18.1], [5.37, 3.49, 18.1], [2.27, 3.52, 19.83], [0.83, 0.42, 19.83], [0.0, 4.33, 20.28], [3.1, 1.23, 20.28], [3.92, 5.14, 20.72], [5.37, 2.04, 20.72], [2.27, 2.08, 22.45], [0.83, 5.18, 22.45], [0.0, 2.89, 22.9], [3.1, 5.99, 22.9], [3.92, 3.7, 23.34], [5.37, 0.6, 23.34], [2.27, 0.63, 25.07], [0.83, 3.72, 25.07], [0.01, 1.44, 25.52], [3.09, 4.54, 25.52], [3.92, 2.26, 25.95], [5.37, 5.35, 25.94], [2.22, 5.31, 27.71], [0.89, 2.22, 27.71], [6.16, -0.0, 28.1], [3.14, 3.1, 28.11], [3.86, 0.77, 28.53], [5.43, 3.87, 28.52], [2.25, 10.78, 6.82], [0.85, 7.68, 6.83], [0.07, 11.64, 7.3], [3.03, 8.54, 7.3], [3.94, 12.49, 7.41], [5.35, 9.39, 7.41], [2.27, 9.32, 9.39], [0.83, 6.22, 9.39], [6.18, 10.12, 9.82], [3.11, 7.02, 9.82], [3.94, 10.96, 10.22], [5.35, 7.86, 10.22], [2.27, 7.85, 11.97], [0.83, 10.95, 11.97], [0.0, 8.66, 12.42], [3.1, 11.76, 12.42], [3.92, 9.48, 12.86], [5.37, 6.38, 12.86], [2.27, 6.41, 14.59], [0.83, 9.51, 14.59], [0.0, 7.22, 15.04], [3.1, 10.32, 15.04], [3.92, 8.03, 15.48], [5.37, 11.13, 15.48], [2.27, 11.16, 17.21], [0.83, 8.07, 17.21], [0.0, 11.97, 17.66], [3.1, 8.88, 17.66], [3.92, 6.59, 18.1], [5.37, 9.69, 18.1], [2.27, 9.72, 19.83], [0.83, 6.62, 19.83], [0.0, 10.53, 20.28], [3.1, 7.43, 20.28], [3.92, 11.34, 20.72], [5.37, 8.24, 20.72], [2.27, 8.28, 22.45], [0.83, 11.37, 22.45], [0.0, 9.09, 22.9], [3.1, 12.18, 22.9], [3.92, 9.9, 23.34], [5.37, 6.8, 23.34], [2.27, 6.82, 25.07], [0.83, 9.92, 25.07], [0.01, 7.64, 25.52], [3.09, 10.74, 25.52], [3.93, 8.45, 25.94], [5.36, 11.55, 25.94], [2.21, 11.51, 27.71], [0.88, 8.41, 27.71], [6.16, 6.19, 28.09], [3.13, 9.3, 28.1], [3.87, 6.98, 28.51], [5.43, 10.07, 28.52], [2.25, 16.98, 6.82], [0.85, 13.88, 6.83], [0.07, 17.84, 7.3], [3.03, 14.74, 7.3], [3.94, 0.09, 7.41], [5.35, 15.59, 7.41], [2.27, 15.52, 9.39], [0.83, 12.41, 9.39], [6.18, 16.32, 9.82], [3.11, 13.22, 9.82], [3.94, 17.16, 10.22], [5.35, 14.06, 10.22], [2.27, 14.05, 11.97], [0.83, 17.15, 11.97], [0.0, 14.86, 12.42], [3.1, 17.96, 12.42], [3.92, 15.67, 12.86], [5.37, 12.57, 12.86], [2.27, 12.61, 14.59], [0.83, 15.71, 14.59], [0.0, 13.42, 15.04], [3.1, 16.52, 15.04], [3.92, 14.23, 15.48], [5.37, 17.33, 15.48], [2.27, 17.36, 17.21], [0.83, 14.26, 17.21], [0.0, 18.17, 17.66], [3.1, 15.07, 17.66], [3.92, 12.78, 18.1], [5.37, 15.88, 18.1], [2.27, 15.92, 19.83], [0.83, 12.82, 19.83], [0.0, 16.73, 20.28], [3.1, 13.63, 20.28], [3.92, 17.54, 20.72], [5.37, 14.44, 20.72], [2.27, 14.47, 22.45], [0.83, 17.57, 22.45], [0.0, 15.28, 22.9], [3.1, 18.38, 22.9], [3.92, 16.09, 23.34], [5.37, 12.99, 23.34], [2.27, 13.02, 25.07], [0.83, 16.12, 25.07], [0.01, 13.84, 25.52], [3.09, 16.94, 25.52], [3.92, 14.65, 25.94], [5.37, 17.75, 25.94], [2.22, 17.71, 27.71], [0.88, 14.61, 27.71], [6.15, 12.4, 28.1], [3.13, 15.49, 28.09], [3.86, 13.17, 28.52], [5.42, 16.27, 28.49], [3.56, 11.1, 50.79], [5.62, 9.46, 49.94], [1.46, 11.19, 48.88], [3.46, 8.87, 47.13], [5.49, 11.77, 46.18], [1.37, 8.85, 45.19], [3.44, 11.17, 43.47], [5.49, 9.44, 42.48], [1.37, 11.17, 41.49], [3.44, 8.85, 39.77], [5.49, 11.77, 38.79], [1.37, 8.85, 37.8], [3.44, 11.17, 36.08], [5.49, 9.44, 35.09], [1.35, 11.11, 34.17], [3.23, 6.51, 31.12], [6.09, 9.61, 31.11], [2.89, 9.63, 30.7], [3.56, 15.74, 50.79], [5.62, 14.1, 49.94], [1.46, 15.84, 48.88], [3.46, 13.52, 47.13], [5.49, 16.42, 46.18], [1.37, 13.5, 45.19], [3.44, 15.82, 43.47], [5.49, 14.09, 42.48], [1.37, 15.82, 41.49], [3.44, 13.5, 39.77], [5.49, 16.42, 38.79], [1.37, 13.5, 37.8], [3.44, 15.82, 36.08], [5.49, 14.09, 35.09], [1.36, 15.71, 34.14], [3.18, 12.73, 31.16], [6.07, 15.81, 31.1], [0.18, 12.73, 30.72], [3.56, 1.8, 50.79], [5.62, 0.16, 49.94], [1.46, 1.89, 48.88], [3.46, 18.17, 47.13], [5.49, 2.47, 46.18], [1.37, 18.14, 45.19], [3.44, 1.88, 43.47], [5.49, 0.15, 42.48], [1.37, 1.88, 41.49], [3.44, 18.14, 39.77], [5.49, 2.47, 38.79], [1.37, 18.14, 37.8], [3.44, 1.88, 36.08], [5.49, 0.15, 35.09], [1.33, 1.84, 34.18], [3.21, 0.33, 31.15], [0.21, 0.32, 30.7], [2.9, 15.8, 30.7], [3.56, 6.45, 50.79], [5.62, 4.81, 49.94], [1.46, 6.54, 48.88], [3.46, 4.23, 47.13], [5.49, 7.12, 46.18], [1.37, 4.2, 45.19], [3.44, 6.52, 43.47], [5.49, 4.8, 42.48], [1.37, 6.52, 41.49], [3.44, 4.2, 39.77], [5.49, 7.12, 38.79], [1.37, 4.2, 37.8], [3.44, 6.52, 36.08], [5.49, 4.8, 35.09], [1.36, 6.41, 34.14], [6.1, 3.43, 31.14], [0.2, 6.51, 30.7], [2.91, 3.42, 30.74]], "largest_force_eV_per_A": 0.057}, "notes_on_the_results": {"warnings": ["The slab of RuAs₂ carries a field, by which its levels are put 0.20 eV lower at the interface than in its middle. The values are less sure for that.", "Alone, the slab of RuAs₂ has states deep in its gap, as a face that isn't fully reconstructed does. Its bare levels, the dipole and the work may therefore be far from a real surface's, and so may the line-up where the crystals hardly bond.", "The joined cell has next to no gap in r²SCAN, so the offsets depend on how the states there are filled.", "The joined cell has rearranged, moving an atom of Te in Te by 3.0 Å, and another search could end elsewhere."]}, "run_times": ["structure search with the learned potential PET-MAD and D3 (234 atoms): 600 s on 16 vCPUs (AMD EPYC).", "r²SCAN+rVV10 potentials and edges of a bulk crystal in our DFT code, 2 runs (3 to 6 atoms): 4 to 9 s each on 16 vCPUs (AMD EPYC).", "HSE06 band edges of a bulk crystal in our DFT code, 2 runs (3 to 6 atoms): 7 to 8 s each on 16 vCPUs (AMD EPYC).", "r²SCAN+rVV10 relaxation of a slab in our DFT code (234 atoms): 750 s on 60 vCPUs (AMD EPYC).", "r²SCAN+rVV10 single point of a slab in our DFT code (234 atoms): 346 s on 60 vCPUs (AMD EPYC).", "r²SCAN+rVV10 relaxation of a slab in our DFT code, 2 runs (72 to 162 atoms): 256 to 1,149 s each on 16 vCPUs (AMD EPYC, Intel Xeon).", "r²SCAN+rVV10 single point of a slab in our DFT code, 2 runs (72 to 162 atoms): 54 to 467 s each on 16 vCPUs (AMD EPYC)."]}